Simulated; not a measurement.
{"material": "P4₂/mnm GeO₂(100) on Pnma SnS(100)", "family": "junctions of semiconductors and insulators", "design": {"substrate": "SnS", "film": "GeO2", "fit": 1}, "method": "One abrupt interface between two stoichiometric slabs in vacuum, at 0 K, with the film strained to the substrate. Indices are on the axes of each space group's standard setting. Each crystal was relaxed beforehand in r²SCAN+rVV10 in VASP. The learned potential PET-MAD ranked its faces and endings, and with D3 chose the arrangement, and but for magnetic metals and some other magnets set the film's thinning and inner displacements and each slab's far face, which DFT holds as they are. r²SCAN+rVV10 in our DFT code (PAW, 480 eV, dipole correction) relaxed up to 6 Å on each side of the interface, and the same atoms of each slab alone, for up to three pairs of endings. The values are those of the pair with the highest work of separation less the cost of its two cuts, which is the potential's less what the bare slabs gain in DFT. Band edges are those of the unstrained bulk crystals in HSE06, plus any spin–orbit shift from r²SCAN in VASP, lined up by the atoms' potentials in each slab's middle, and followed to the interface along any field there.", "check_against_measurements": {"summary": "The valence offsets were compared with published measurements on 103 pairs, whatever face was measured, and the conduction offsets on 40, many of them derived from measured gaps. They were 0.91 and 0.93 eV off (root mean square). Half of the valence offsets were within 0.38 eV, but 19 missed by over 1 eV, and the worst by 3.9 eV. Sorted afterwards, those with a face that is said to be made neutral by a partly filled plane, or with a warning of a field, did no better than predicting no change, and those with a gap of over 6 eV were about 1.2 eV off. The work and the dipole are unchecked. About a fifth of the library was added after this comparison: most of its magnets, ordered alloys and semimetals, every crystal of over 24 atoms, and those with Pr, Nd or a noble gas.", "properties": {"valence offset": {"bar": "missed, with a mean error in a change of 0.92 eV, against a bar of 0.35 and 1.76 for predicting no change", "least_change_taken_as_resolved": "0.95 eV"}, "conduction offset": {"bar": "missed, with a mean error in a change of 0.70 eV, against a bar of 0.35 and 1.42 for predicting no change", "least_change_taken_as_resolved": "0.95 eV"}}}, "warnings": ["Nothing tests how far the two crystals would react in time, or whether this interface could be grown. Other faces, endings or oxygen contents can give very different values."], "caution": "Some of these results are doubtful; see the notes after them.", "substrate": {"formula": "SnS", "space_group": "Pnma", "lattice_lengths_A": [11.164, 3.962, 4.426], "face": "(100)", "cells_in_the_ending": 1, "outer_planes_before_relaxing": "Sn, S at 0.3 Å, S at 2.6 Å, Sn at 2.9 Å", "on_the_relaxed_bare_face": "each element's outermost atom lies at a depth of 0.0 Å for Sn and 0.4 Å for S", "hse06_gap_eV": 1.23, "r2scan_rvv10_gap_without_spin_orbit_coupling_eV": 1.05, "spin_orbit_coupling_included": true, "bare_ionisation_energy_eV": 4.74, "bare_electron_affinity_eV": 3.51}, "film": {"formula": "GeO2", "space_group": "P4_2/mnm", "lattice_lengths_A": [4.4, 4.4, 2.875], "face": "(100)", "cells_in_the_ending": 1, "outer_planes_before_relaxing": "O, Ge at 0.9 Å, O at 1.7 Å, O at 2.2 Å", "on_the_relaxed_bare_face": "each element's outermost atom lies at a depth of 0.0 Å for O and 1.0 Å for Ge", "note": "The lattice lengths are the unstrained crystal's, and the bare levels the strained film's.", "hse06_gap_eV": 3.75, "r2scan_rvv10_gap_without_spin_orbit_coupling_eV": 2.51, "spin_orbit_coupling_included": true, "bare_ionisation_energy_eV": 9.54, "bare_electron_affinity_eV": 5.79}, "fit": "4 cells of GeO₂(100) on 3 of SnS(100), with [010] along [001], in 52.6 Å² and 144 atoms; the film is strained by +3.4% and +0.6% in the plane and −1.8% along its normal", "values": {"valence_offset_eV": -3.55, "conduction_offset_eV": -1.03, "work_of_separation_J_per_m2": 0.37, "shortest_distance_across_A": 2.87, "interface_dipole_eV": 1.25, "alignment": "staggered (type II), with the lower conduction edge in GeO₂ and the higher valence edge in SnS"}, "standard_errors": {"valence_offset_eV": 0.2, "conduction_offset_eV": 0.2, "interface_dipole_eV": 0.2}, "definitions": {"valence_offset_eV": "The film's valence edge less the substrate's.", "conduction_offset_eV": "The film's conduction edge less the substrate's.", "work_of_separation_J_per_m2": "The energy to part the interface into two relaxed slabs, with the film still strained.", "shortest_distance_across_A": "The shortest distance between an atom of the substrate and one of the film.", "interface_dipole_eV": "How far joining raises the film's levels against the substrate's, from where a common vacuum level puts them.", "standard_errors": "Rough allowances for tied endings, a field in a slab, charge in r²SCAN's bands or a semimetal's gap on the k-mesh. They aren't statistical, and leave out the method's own error."}, "search": ["the learned potential PET-MAD, with D3's dispersion, relaxed 32 placings, and has a work of separation of 0.44 J/m² for this one", "SnS ends, before relaxing and in one cell of its face, in Sn, S at 0.3 Å, S at 2.6 Å, Sn at 2.9 Å", "GeO₂ ends, before relaxing and in one cell of its face, in O, Ge at 0.9 Å, O at 1.7 Å, O at 2.2 Å"], "other_endings": [], "bonding": "shortest distance across 2.87 Å (O–Sn, the film's atom first); contacts within 1.17 times their covalent radii and 0.7 Å of both atoms' shortest: none", "structure": {"cell_A": [[0.0, 4.426, 0.0], [-11.887, 0.0, 0.0], [0.0, 0.0, 53.76]], "symbols": "Sn S S Sn Sn S S Sn Sn S S Sn Sn S S Sn Sn S S Sn Sn S S Sn Sn S S Sn Sn S S Sn Sn S S Sn Sn S S Sn Sn S S Sn Sn S S Sn O Ge O O Ge O O Ge O O Ge O O Ge O O Ge O O Ge O O Ge O O Ge O O Ge O O Ge O O Ge O O Ge O O Ge O O Ge O O Ge O O Ge O O Ge O O Ge O O Ge O O Ge O O Ge O O Ge O O Ge O O Ge O O Ge O O Ge O O Ge O O Ge O O Ge O O Ge O O Ge O", "substrate_atoms": 48, "positions_from_the_learned_potential_A": [[-4.96, 3.97, 7.14], [-6.94, 2.23, 7.5], [-4.96, 0.01, 9.7], [-6.94, 1.74, 10.05], [-4.95, 2.77, 12.75], [-6.93, 0.07, 13.1], [-4.95, 2.28, 15.34], [-6.93, 0.56, 15.69], [-4.95, 3.87, 18.33], [-6.93, 2.14, 18.68], [-4.95, 4.36, 20.92], [-6.93, 1.66, 21.27], [-4.93, 2.75, 23.94], [-6.92, 0.04, 24.25], [-4.94, 2.25, 26.46], [-6.93, 0.54, 26.89], [-1.0, 3.97, 7.14], [-2.98, 2.23, 7.5], [-1.0, 0.01, 9.7], [-2.98, 1.74, 10.05], [-0.99, 2.77, 12.75], [-2.97, 0.07, 13.1], [-0.99, 2.28, 15.34], [-2.97, 0.56, 15.69], [-0.99, 3.87, 18.33], [-2.97, 2.14, 18.68], [-0.99, 4.36, 20.92], [-2.97, 1.66, 21.27], [-0.99, 2.75, 23.93], [-2.96, 0.04, 24.23], [-0.98, 2.26, 26.45], [-2.95, 0.54, 26.89], [-8.92, 3.97, 7.14], [-10.9, 2.23, 7.5], [-8.92, 0.01, 9.7], [-10.91, 1.74, 10.05], [-8.91, 2.77, 12.75], [-10.9, 0.07, 13.1], [-8.91, 2.28, 15.34], [-10.9, 0.56, 15.69], [-8.91, 3.87, 18.33], [-10.9, 2.14, 18.68], [-8.91, 4.36, 20.92], [-10.9, 1.66, 21.27], [-8.9, 2.75, 23.92], [-10.89, 0.04, 24.25], [-8.9, 2.27, 26.43], [-10.88, 0.55, 26.88], [-4.62, 3.94, 46.62], [-6.1, 0.02, 45.66], [-4.61, 1.1, 44.88], [-6.1, 3.22, 44.32], [-4.61, 2.32, 43.49], [-6.1, 1.47, 42.65], [-4.61, 3.69, 42.19], [-6.1, 0.11, 41.34], [-4.61, 0.96, 40.48], [-6.1, 3.17, 40.03], [-4.61, 2.32, 39.18], [-6.1, 1.47, 38.32], [-4.61, 3.68, 37.87], [-6.1, 0.11, 37.02], [-4.61, 0.96, 36.16], [-6.1, 3.17, 35.71], [-4.61, 2.32, 34.86], [-6.1, 1.48, 33.98], [-4.61, 3.69, 33.52], [-6.1, 0.11, 32.71], [-4.61, 1.0, 31.83], [-6.1, 3.31, 31.3], [-4.62, 2.25, 30.53], [-6.12, 1.77, 29.53], [-7.59, 3.94, 46.62], [-9.08, 0.02, 45.66], [-7.59, 1.1, 44.88], [-9.07, 3.22, 44.32], [-7.59, 2.32, 43.49], [-9.07, 1.47, 42.65], [-7.59, 3.69, 42.19], [-9.07, 0.11, 41.34], [-7.59, 0.96, 40.48], [-9.07, 3.17, 40.03], [-7.59, 2.32, 39.18], [-9.07, 1.47, 38.32], [-7.59, 3.68, 37.87], [-9.07, 0.11, 37.02], [-7.59, 0.96, 36.16], [-9.07, 3.17, 35.71], [-7.59, 2.32, 34.86], [-9.07, 1.48, 33.98], [-7.58, 3.68, 33.52], [-9.07, 0.11, 32.71], [-7.58, 0.99, 31.85], [-9.07, 3.31, 31.3], [-7.6, 2.25, 30.54], [-9.08, 1.73, 29.55], [-10.56, 3.94, 46.62], [-0.16, 0.02, 45.66], [-10.56, 1.1, 44.88], [-0.16, 3.22, 44.32], [-10.56, 2.32, 43.49], [-0.16, 1.47, 42.65], [-10.56, 3.69, 42.19], [-0.16, 0.11, 41.34], [-10.56, 0.96, 40.48], [-0.16, 3.17, 40.03], [-10.56, 2.32, 39.18], [-0.16, 1.47, 38.32], [-10.56, 3.68, 37.87], [-0.16, 0.11, 37.02], [-10.56, 0.96, 36.16], [-0.16, 3.17, 35.71], [-10.56, 2.32, 34.86], [-0.16, 1.48, 33.98], [-10.56, 3.68, 33.52], [-0.16, 0.11, 32.71], [-10.56, 0.99, 31.85], [-0.16, 3.31, 31.3], [-10.56, 2.24, 30.55], [-0.15, 1.75, 29.54], [-1.65, 3.94, 46.62], [-3.13, 0.02, 45.66], [-1.64, 1.1, 44.88], [-3.13, 3.22, 44.32], [-1.64, 2.32, 43.49], [-3.13, 1.47, 42.65], [-1.64, 3.69, 42.19], [-3.13, 0.11, 41.34], [-1.64, 0.96, 40.48], [-3.13, 3.17, 40.03], [-1.64, 2.32, 39.18], [-3.13, 1.47, 38.32], [-1.64, 3.68, 37.87], [-3.13, 0.11, 37.02], [-1.64, 0.96, 36.16], [-3.13, 3.17, 35.71], [-1.64, 2.32, 34.86], [-3.13, 1.49, 33.98], [-1.64, 3.69, 33.52], [-3.13, 0.11, 32.71], [-1.65, 0.99, 31.84], [-3.13, 3.31, 31.3], [-1.64, 2.25, 30.54], [-3.13, 1.78, 29.52]], "relaxed_positions_A": [[-4.96, 3.97, 7.14], [-6.94, 2.23, 7.5], [-4.96, 0.01, 9.7], [-6.94, 1.74, 10.05], [-4.95, 2.77, 12.75], [-6.93, 0.07, 13.1], [-4.95, 2.28, 15.34], [-6.93, 0.56, 15.69], [-4.95, 3.87, 18.33], [-6.93, 2.14, 18.68], [-4.95, 4.36, 20.92], [-6.93, 1.66, 21.27], [-4.94, 2.71, 23.96], [-6.92, -0.01, 24.32], [-4.95, 2.2, 26.5], [-6.93, 0.5, 26.92], [-1.0, 3.97, 7.14], [-2.98, 2.23, 7.5], [-1.0, 0.01, 9.7], [-2.98, 1.74, 10.05], [-0.99, 2.77, 12.75], [-2.97, 0.07, 13.1], [-0.99, 2.28, 15.34], [-2.97, 0.56, 15.69], [-0.99, 3.87, 18.33], [-2.97, 2.14, 18.68], [-0.99, 4.36, 20.92], [-2.97, 1.66, 21.27], [-1.0, 2.71, 23.95], [-2.97, -0.0, 24.31], [-0.99, 2.21, 26.48], [-2.97, 0.5, 26.93], [-8.92, 3.97, 7.14], [-10.9, 2.23, 7.5], [-8.92, 0.01, 9.7], [-10.91, 1.74, 10.05], [-8.91, 2.77, 12.75], [-10.9, 0.07, 13.1], [-8.91, 2.28, 15.34], [-10.9, 0.56, 15.69], [-8.91, 3.87, 18.33], [-10.9, 2.14, 18.68], [-8.91, 4.36, 20.92], [-10.9, 1.66, 21.27], [-8.91, 2.72, 23.94], [-10.9, -0.01, 24.32], [-8.91, 2.22, 26.46], [-10.89, 0.51, 26.91], [-4.62, 3.96, 46.57], [-6.1, 0.04, 45.61], [-4.61, 1.12, 44.83], [-6.1, 3.24, 44.27], [-4.61, 2.34, 43.44], [-6.1, 1.49, 42.6], [-4.61, 3.71, 42.14], [-6.1, 0.13, 41.29], [-4.61, 0.97, 40.43], [-6.1, 3.19, 39.98], [-4.61, 2.34, 39.13], [-6.1, 1.49, 38.28], [-4.61, 3.7, 37.82], [-6.1, 0.13, 36.97], [-4.61, 0.97, 36.12], [-6.1, 3.19, 35.66], [-4.61, 2.34, 34.81], [-6.1, 1.49, 33.96], [-4.61, 3.7, 33.49], [-6.1, 0.13, 32.66], [-4.61, 1.02, 31.81], [-6.1, 3.32, 31.26], [-4.62, 2.26, 30.48], [-6.11, 1.73, 29.52], [-7.59, 3.96, 46.57], [-9.08, 0.04, 45.61], [-7.59, 1.12, 44.83], [-9.07, 3.24, 44.27], [-7.59, 2.34, 43.44], [-9.07, 1.49, 42.6], [-7.59, 3.71, 42.14], [-9.07, 0.13, 41.29], [-7.59, 0.97, 40.43], [-9.07, 3.19, 39.98], [-7.59, 2.34, 39.13], [-9.07, 1.49, 38.28], [-7.59, 3.7, 37.82], [-9.07, 0.13, 36.97], [-7.59, 0.97, 36.12], [-9.07, 3.19, 35.66], [-7.59, 2.34, 34.81], [-9.07, 1.49, 33.96], [-7.58, 3.7, 33.5], [-9.07, 0.12, 32.66], [-7.59, 1.02, 31.83], [-9.07, 3.33, 31.26], [-7.59, 2.25, 30.5], [-9.07, 1.71, 29.54], [-10.56, 3.96, 46.57], [-0.16, 0.04, 45.61], [-10.56, 1.12, 44.83], [-0.16, 3.24, 44.27], [-10.56, 2.34, 43.44], [-0.16, 1.49, 42.6], [-10.56, 3.71, 42.14], [-0.16, 0.13, 41.29], [-10.56, 0.97, 40.43], [-0.16, 3.19, 39.98], [-10.56, 2.34, 39.13], [-0.16, 1.49, 38.28], [-10.56, 3.7, 37.82], [-0.16, 0.13, 36.97], [-10.56, 0.97, 36.12], [-0.16, 3.19, 35.66], [-10.56, 2.34, 34.81], [-0.16, 1.49, 33.96], [-10.56, 3.7, 33.5], [-0.16, 0.13, 32.66], [-10.56, 1.02, 31.84], [-0.15, 3.32, 31.27], [-10.55, 2.25, 30.5], [-0.15, 1.73, 29.53], [-1.65, 3.96, 46.57], [-3.13, 0.04, 45.61], [-1.64, 1.12, 44.83], [-3.13, 3.24, 44.27], [-1.64, 2.34, 43.44], [-3.13, 1.49, 42.6], [-1.64, 3.71, 42.14], [-3.13, 0.13, 41.29], [-1.64, 0.97, 40.43], [-3.13, 3.19, 39.98], [-1.64, 2.34, 39.13], [-3.13, 1.49, 38.28], [-1.64, 3.7, 37.82], [-3.13, 0.13, 36.97], [-1.64, 0.97, 36.12], [-3.13, 3.19, 35.66], [-1.64, 2.34, 34.81], [-3.13, 1.49, 33.95], [-1.64, 3.7, 33.49], [-3.13, 0.13, 32.66], [-1.64, 1.02, 31.82], [-3.13, 3.32, 31.26], [-1.63, 2.26, 30.49], [-3.12, 1.76, 29.5]], "largest_force_eV_per_A": 0.071}, "notes_on_the_results": {"warnings": ["The slab of GeO₂ carries a field, by which its levels are put 0.14 eV lower at the interface than in its middle. The values are less sure for that.", "In r²SCAN's narrower gaps the two crystals' bands overlap, so charge that passes between them may make the offsets too small."]}, "run_times": ["structure search with the learned potential PET-MAD and D3 (144 atoms): 517 s on 16 vCPUs (AMD EPYC).", "r²SCAN+rVV10 potentials and edges of a bulk crystal in our DFT code, 2 runs (6 to 8 atoms): 4 to 8 s each on 16 vCPUs (AMD EPYC, Intel Xeon).", "HSE06 band edges of a bulk crystal in our DFT code, 2 runs (6 to 8 atoms): 5 to 20 s each on 16 vCPUs (AMD EPYC, Intel Xeon).", "r²SCAN+rVV10 relaxation of a slab in our DFT code, 3 runs (48 to 144 atoms): 52 to 515 s each on 16 vCPUs (AMD EPYC).", "r²SCAN+rVV10 single point of a slab in our DFT code, 3 runs (48 to 144 atoms): 31 to 172 s each on 16 vCPUs (AMD EPYC)."]}